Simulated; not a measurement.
{"material": "Fm-3m CrN(100) on I4/mmm SnF₄(001)", "family": "junctions of semiconductors and insulators", "design": {"substrate": "SnF4", "film": "CrN", "fit": 1}, "method": "One abrupt interface between two stoichiometric slabs in vacuum, at 0 K, with the film strained to the substrate. Indices are on the axes of each space group's standard setting. Each crystal was relaxed beforehand in r²SCAN+rVV10 in VASP. The learned potential PET-MAD ranked its faces and endings, and with D3 chose the arrangement, and but for magnetic metals and some other magnets set the film's thinning and inner displacements and each slab's far face, which DFT holds as they are. r²SCAN+rVV10 in our DFT code (PAW, 480 eV, dipole correction) relaxed up to 6 Å on each side of the interface, and the same atoms of each slab alone, for up to three pairs of endings. The values are those of the pair with the highest work of separation less the cost of its two cuts, which is the potential's less what the bare slabs gain in DFT. Band edges are those of the unstrained bulk crystals in HSE06, plus any spin–orbit shift from r²SCAN in VASP, lined up by the atoms' potentials in each slab's middle, and followed to the interface along any field there.", "check_against_measurements": {"summary": "The valence offsets were compared with published measurements on 103 pairs, whatever face was measured, and the conduction offsets on 40, many of them derived from measured gaps. They were 0.91 and 0.93 eV off (root mean square). Half of the valence offsets were within 0.38 eV, but 19 missed by over 1 eV, and the worst by 3.9 eV. Sorted afterwards, those with a face that is said to be made neutral by a partly filled plane, or with a warning of a field, did no better than predicting no change, and those with a gap of over 6 eV were about 1.2 eV off. The work and the dipole are unchecked. About a fifth of the library was added after this comparison: most of its magnets, ordered alloys and semimetals, every crystal of over 24 atoms, and those with Pr, Nd or a noble gas.", "properties": {"valence offset": {"bar": "missed, with a mean error in a change of 0.92 eV, against a bar of 0.35 and 1.76 for predicting no change", "least_change_taken_as_resolved": "0.95 eV"}, "conduction offset": {"bar": "missed, with a mean error in a change of 0.70 eV, against a bar of 0.35 and 1.42 for predicting no change", "least_change_taken_as_resolved": "0.95 eV"}}}, "known_limit": "Our DFT code often warns that a k-mesh, which is shifted off Γ, lacks the crystal's symmetry. For 107 bulk crystals with that warning, the HSE06 gaps were within 0.1 eV of VASP's. Its effect on the slabs is untested.", "warnings": ["Real CrN has another antiferromagnetic order than this one.", "HSE06 can miss a magnet's gap by over 1 eV. It makes those of iron(III)'s and chromium(III)'s oxides too wide, and those of manganese(II)'s compounds too narrow.", "Nothing tests how far the two crystals would react in time, or whether this interface could be grown. Other faces, endings or oxygen contents can give very different values."], "caution": "Some of these results are doubtful; see the notes after them.", "substrate": {"formula": "SnF4", "space_group": "I4/mmm", "lattice_lengths_A": [4.065, 4.065, 7.606], "face": "(001)", "cells_in_the_ending": 1, "outer_planes_before_relaxing": "F, SnF₂ at 1.9 Å", "on_the_relaxed_bare_face": "each element's outermost atom lies at a depth of 0.0 Å for F and 1.9 Å for Sn", "hse06_gap_eV": 5.54, "r2scan_rvv10_gap_without_spin_orbit_coupling_eV": 4.07, "spin_orbit_coupling_included": true, "bare_ionisation_energy_eV": 12.5, "bare_electron_affinity_eV": 6.96}, "film": {"formula": "CrN", "space_group": "Fm-3m", "lattice_lengths_A": [4.15, 4.15, 4.15], "face": "(100)", "cells_in_the_ending": 1, "outer_planes_before_relaxing": "Cr₂N₂, Cr₂N₂ at 2.1 Å", "on_the_relaxed_bare_face": "each element's outermost atom lies at a depth of 0.0 Å for N and 0.1 Å for Cr", "space_group_note": "The group is that without the spins. The cell was relaxed in a magnetic order of lower symmetry.", "note": "The lattice lengths are the unstrained crystal's, and the bare levels the strained film's.", "hse06_gap_eV": 1.62, "r2scan_rvv10_gap_without_spin_orbit_coupling_eV": 0.29, "spin_orbit_coupling_included": false, "bare_ionisation_energy_eV": 4.83, "bare_electron_affinity_eV": 3.21}, "fit": "2 cells of CrN(100) on 2 of SnF₄(001), with [011] along [110], in 33.0 Å² and 138 atoms; the film is strained by −0.3% and −3.7% in the plane and +2.2% along its normal", "values": {"valence_offset_eV": 4.65, "conduction_offset_eV": 0.73, "work_of_separation_J_per_m2": 0.98, "shortest_distance_across_A": 2.04, "interface_dipole_eV": -3.02, "alignment": "staggered (type II), with the lower conduction edge in SnF₄ and the higher valence edge in CrN"}, "standard_errors": {"valence_offset_eV": 0.2, "conduction_offset_eV": 0.2, "interface_dipole_eV": 0.2}, "definitions": {"valence_offset_eV": "The film's valence edge less the substrate's.", "conduction_offset_eV": "The film's conduction edge less the substrate's.", "work_of_separation_J_per_m2": "The energy to part the interface into two relaxed slabs, with the film still strained.", "shortest_distance_across_A": "The shortest distance between an atom of the substrate and one of the film.", "interface_dipole_eV": "How far joining raises the film's levels against the substrate's, from where a common vacuum level puts them.", "standard_errors": "Rough allowances for tied endings, a field in a slab, charge in r²SCAN's bands or a semimetal's gap on the k-mesh. They aren't statistical, and leave out the method's own error."}, "search": ["the learned potential PET-MAD, with D3's dispersion, relaxed 32 placings, and has a work of separation of 0.99 J/m² for this one", "SnF₄ ends, before relaxing and in one cell of its face, in F, SnF₂ at 1.9 Å", "CrN ends, before relaxing and in one cell of its face, in Cr₂N₂, Cr₂N₂ at 2.1 Å", "the potential has no spin, and was given Al in place of Cr", "in the search, magnetic CrN kept its bulk's structure throughout"], "other_endings": [], "bonding": "shortest distance across 2.04 Å (Cr–F, the film's atom first); contacts within 1.17 times their covalent radii and 0.7 Å of both atoms' shortest: Cr–F 6.1 per nm² at 2.04–2.05 Å", "magnetism": ["bulk CrN is antiferromagnetic, with 2.8 µB on Cr, which came lowest from 3 collinear starts in VASP's r²SCAN before it was relaxed, by 23 meV for each magnetic atom; longer and non-collinear orders weren't tried, and the real crystal's may differ", "in our DFT code's spheres, which differ from VASP's, its magnetic atoms nearest the interface have 2.2 to 2.3 µB on Cr, against 2.3 µB on Cr at the bare face; inside the slab they have 2.3 µB on Cr", "CrN's cells are counted as magnetic ones, and its slab's moments needn't cancel", "with spins started as in the bulk, the joined cell has 0.0 µB, and its parts 0.0"], "moments_of_the_structures_atoms_bohr_magnetons": [0.0, -0.0, -0.0, -0.0, 0.0, 0.0, 0.0, -0.0, -0.0, 0.0, -0.0, 0.0, -0.0, -0.0, 0.0, 0.0, 0.0, 0.0, -0.0, -0.0, -0.0, -0.0, -0.0, 0.0, -0.01, -0.0, 0.0, 0.0, -0.0, -0.0, 0.0, -0.0, -0.0, -0.0, 0.0, 0.0, -0.0, -0.0, -0.0, 0.0, -0.0, -0.0, -0.0, 0.0, 0.0, 0.0, 0.0, 0.0, -0.0, 0.01, 2.35, -0.01, -2.35, 0.01, 2.3, 0.04, -2.3, -0.04, 2.31, -0.0, -2.31, 0.0, 2.32, -0.0, -2.32, 0.0, 2.32, 0.0, -2.32, -0.0, 2.32, 0.0, -2.32, -0.0, 2.32, 0.0, -2.32, -0.0, 2.31, 0.0, -2.31, -0.0, 2.3, 0.0, -2.3, -0.0, 2.25, -0.01, -2.25, 0.02, 2.21, 0.01, -2.3, -0.01, 2.35, -0.01, -2.35, 0.01, 2.3, 0.04, -2.3, -0.04, 2.31, -0.0, -2.31, 0.0, 2.32, -0.0, -2.32, 0.0, 2.32, 0.0, -2.32, -0.0, 2.32, 0.0, -2.32, -0.0, 2.32, 0.0, -2.32, -0.0, 2.31, 0.0, -2.31, -0.0, 2.3, 0.0, -2.3, -0.0, 2.25, -0.02, -2.25, 0.01, 2.3, 0.01, -2.21, -0.01], "structure": {"cell_A": [[4.065, 4.065, 0.0], [-4.065, 4.065, 0.0], [0.0, 0.0, 56.0]], "symbols": "F Sn F F F F Sn F F F F Sn F F F F Sn F F F F Sn F F F F Sn F F F F Sn F F F F Sn F F F F Sn F F F F Sn F F F Cr N Cr N Cr N Cr N Cr N Cr N Cr N Cr N Cr N Cr N Cr N Cr N Cr N Cr N Cr N Cr N Cr N Cr N Cr N Cr N Cr N Cr N Cr N Cr N Cr N Cr N Cr N Cr N Cr N Cr N Cr N Cr N Cr N Cr N Cr N Cr N Cr N Cr N Cr N Cr N Cr N Cr N Cr N Cr N", "substrate_atoms": 50, "positions_from_the_learned_potential_A": [[4.05, 4.07, 6.83], [-0.0, 8.13, 8.7], [-0.0, 2.03, 8.69], [-2.04, 4.06, 8.69], [4.06, 4.07, 10.6], [2.03, 2.03, 10.73], [2.03, 2.03, 12.62], [-2.03, 4.06, 12.62], [0.0, 2.03, 12.62], [2.03, 2.03, 14.52], [0.0, 0.0, 14.52], [0.0, 0.0, 16.42], [0.0, 2.03, 16.42], [-2.03, 4.06, 16.42], [4.06, 4.06, 18.32], [2.03, 2.03, 18.33], [2.03, 2.03, 20.23], [-2.03, 4.06, 20.23], [0.0, 2.03, 20.23], [2.03, 2.04, 22.14], [0.0, 0.0, 22.12], [-4.05, 4.08, 24.0], [0.04, 2.04, 24.19], [-2.02, 4.05, 24.19], [-4.04, 4.07, 25.95], [-0.01, 4.07, 6.83], [-0.0, 4.06, 8.7], [-0.0, 6.09, 8.69], [2.03, 4.06, 8.69], [-0.0, 4.07, 10.6], [2.03, 6.1, 10.73], [-2.03, 2.03, 12.62], [2.03, 4.06, 12.62], [0.0, 6.1, 12.62], [2.03, 6.1, 14.52], [0.0, 4.06, 14.52], [0.0, 4.06, 16.42], [0.0, 6.1, 16.42], [2.03, 4.06, 16.42], [-0.0, 4.06, 18.32], [-2.03, 2.03, 18.33], [-2.03, 2.03, 20.23], [2.03, 4.06, 20.23], [0.0, 6.1, 20.23], [-2.03, 2.04, 22.14], [0.0, 4.07, 22.12], [0.01, 4.08, 24.0], [-0.01, 6.11, 24.19], [2.05, 4.09, 24.19], [0.02, 4.07, 25.95], [1.33, 2.76, 49.17], [-0.7, 6.82, 49.17], [-0.7, 4.79, 49.17], [1.33, 4.79, 49.17], [-0.63, 6.75, 47.05], [-0.63, 4.72, 47.05], [1.4, 4.72, 47.05], [1.4, 2.69, 47.05], [-0.56, 4.64, 44.94], [1.48, 4.64, 44.94], [1.48, 2.61, 44.94], [-0.56, 6.68, 44.94], [1.55, 4.57, 42.82], [1.55, 2.54, 42.82], [-0.48, 6.6, 42.82], [-0.48, 4.57, 42.82], [1.62, 2.46, 40.7], [-0.41, 6.53, 40.7], [-0.41, 4.5, 40.7], [1.62, 4.5, 40.7], [-0.33, 6.46, 38.58], [-0.33, 4.42, 38.58], [1.7, 4.42, 38.58], [1.7, 2.39, 38.58], [-0.26, 4.35, 36.46], [1.77, 4.35, 36.46], [1.77, 2.32, 36.46], [-0.26, 6.38, 36.46], [1.85, 4.28, 34.35], [1.85, 2.24, 34.35], [-0.19, 6.31, 34.35], [-0.19, 4.28, 34.35], [1.92, 2.17, 32.23], [-0.11, 6.24, 32.23], [-0.11, 4.2, 32.23], [1.92, 4.2, 32.23], [-0.04, 6.16, 30.11], [-0.04, 4.13, 30.11], [1.99, 4.13, 30.11], [1.99, 2.1, 30.11], [-2.0, 2.02, 27.99], [2.07, 4.06, 27.99], [-4.03, 4.06, 27.99], [0.03, 6.09, 27.99], [-0.7, 0.73, 49.17], [-2.73, 4.79, 49.17], [-2.73, 2.76, 49.17], [-0.7, 2.76, 49.17], [-2.66, 4.72, 47.05], [-2.66, 2.69, 47.05], [-0.63, 2.69, 47.05], [-0.63, 0.65, 47.05], [-2.59, 2.61, 44.94], [-0.56, 2.61, 44.94], [-0.56, 0.58, 44.94], [-2.59, 4.64, 44.94], [-0.48, 2.54, 42.82], [-0.48, 0.51, 42.82], [-2.51, 4.57, 42.82], [-2.51, 2.54, 42.82], [-0.41, 0.43, 40.7], [-2.44, 4.5, 40.7], [-2.44, 2.46, 40.7], [-0.41, 2.46, 40.7], [-2.37, 4.42, 38.58], [-2.37, 2.39, 38.58], [-0.33, 2.39, 38.58], [-0.33, 0.36, 38.58], [-2.29, 2.32, 36.46], [-0.26, 2.32, 36.46], [-0.26, 0.29, 36.46], [-2.29, 4.35, 36.46], [-0.19, 2.24, 34.35], [-0.19, 0.21, 34.35], [-2.22, 4.28, 34.35], [-2.22, 2.24, 34.35], [-0.11, 0.14, 32.23], [-2.15, 4.2, 32.23], [-2.15, 2.17, 32.23], [-0.11, 2.17, 32.23], [-2.07, 4.13, 30.11], [-2.07, 2.1, 30.11], [-0.04, 2.1, 30.11], [-0.04, 0.06, 30.11], [0.03, 4.06, 27.99], [0.03, 2.02, 27.99], [-2.0, 6.09, 27.99], [-2.0, 4.06, 27.99]], "relaxed_positions_A": [[4.05, 4.07, 6.83], [-0.0, 8.13, 8.7], [-0.0, 2.03, 8.69], [-2.04, 4.06, 8.69], [4.06, 4.07, 10.6], [2.03, 2.03, 10.73], [2.03, 2.03, 12.62], [-2.03, 4.06, 12.62], [0.0, 2.03, 12.62], [2.03, 2.03, 14.52], [0.0, 0.0, 14.52], [0.0, 0.0, 16.42], [0.0, 2.03, 16.42], [-2.03, 4.06, 16.42], [4.06, 4.06, 18.32], [2.03, 2.03, 18.33], [2.03, 2.03, 20.23], [-2.03, 4.06, 20.23], [0.0, 2.03, 20.23], [2.03, 2.03, 22.13], [0.01, -0.01, 22.03], [-4.04, 4.06, 23.94], [0.04, 2.02, 24.15], [-2.01, 4.03, 24.14], [-4.04, 4.05, 25.94], [-0.01, 4.07, 6.83], [-0.0, 4.06, 8.7], [-0.0, 6.09, 8.69], [2.03, 4.06, 8.69], [-0.0, 4.07, 10.6], [2.03, 6.1, 10.73], [-2.03, 2.03, 12.62], [2.03, 4.06, 12.62], [0.0, 6.1, 12.62], [2.03, 6.1, 14.52], [0.0, 4.06, 14.52], [0.0, 4.06, 16.42], [0.0, 6.1, 16.42], [2.03, 4.06, 16.42], [0.0, 4.06, 18.32], [-2.03, 2.03, 18.33], [-2.03, 2.03, 20.23], [2.03, 4.06, 20.23], [0.0, 6.1, 20.23], [-2.03, 2.03, 22.13], [0.01, 4.05, 22.03], [0.02, 4.06, 23.94], [-0.0, 6.09, 24.15], [2.05, 4.08, 24.15], [0.03, 4.06, 25.94], [1.32, 2.76, 49.09], [-0.71, 6.83, 49.09], [-0.71, 4.8, 49.09], [1.32, 4.8, 49.09], [-0.63, 6.76, 46.97], [-0.63, 4.72, 46.97], [1.4, 4.72, 46.97], [1.4, 2.69, 46.97], [-0.56, 4.65, 44.86], [1.47, 4.65, 44.86], [1.47, 2.62, 44.86], [-0.56, 6.68, 44.86], [1.54, 4.58, 42.74], [1.54, 2.54, 42.74], [-0.49, 6.61, 42.74], [-0.49, 4.58, 42.74], [1.62, 2.47, 40.62], [-0.41, 6.54, 40.62], [-0.41, 4.5, 40.62], [1.62, 4.5, 40.62], [-0.34, 6.46, 38.5], [-0.34, 4.43, 38.5], [1.69, 4.43, 38.5], [1.69, 2.4, 38.5], [-0.27, 4.36, 36.38], [1.77, 4.36, 36.38], [1.77, 2.32, 36.38], [-0.27, 6.39, 36.38], [1.84, 4.28, 34.26], [1.84, 2.25, 34.26], [-0.19, 6.31, 34.26], [-0.19, 4.28, 34.26], [1.91, 2.17, 32.2], [-0.12, 6.24, 32.2], [-0.12, 4.21, 32.17], [1.91, 4.2, 32.2], [-0.04, 6.16, 30.09], [-0.04, 4.13, 30.08], [2.0, 4.12, 30.09], [1.99, 2.1, 30.08], [-1.99, 2.01, 28.1], [2.07, 4.05, 28.07], [-4.03, 4.05, 27.98], [0.04, 6.09, 28.07], [-0.71, 0.73, 49.09], [-2.74, 4.8, 49.09], [-2.74, 2.76, 49.09], [-0.71, 2.76, 49.09], [-2.67, 4.72, 46.97], [-2.67, 2.69, 46.97], [-0.63, 2.69, 46.97], [-0.63, 0.66, 46.97], [-2.59, 2.62, 44.86], [-0.56, 2.62, 44.86], [-0.56, 0.59, 44.86], [-2.59, 4.65, 44.86], [-0.49, 2.54, 42.74], [-0.49, 0.51, 42.74], [-2.52, 4.58, 42.74], [-2.52, 2.54, 42.74], [-0.41, 0.44, 40.62], [-2.45, 4.5, 40.62], [-2.45, 2.47, 40.62], [-0.41, 2.47, 40.62], [-2.37, 4.43, 38.5], [-2.37, 2.4, 38.5], [-0.34, 2.4, 38.5], [-0.34, 0.36, 38.5], [-2.3, 2.32, 36.38], [-0.27, 2.32, 36.38], [-0.27, 0.29, 36.38], [-2.3, 4.36, 36.38], [-0.19, 2.25, 34.26], [-0.19, 0.22, 34.26], [-2.23, 4.28, 34.26], [-2.23, 2.25, 34.26], [-0.12, 0.14, 32.17], [-2.15, 4.2, 32.2], [-2.15, 2.17, 32.2], [-0.12, 2.17, 32.2], [-2.07, 4.12, 30.09], [-2.08, 2.1, 30.08], [-0.04, 2.09, 30.09], [-0.04, 0.06, 30.08], [0.04, 4.05, 27.98], [0.04, 2.02, 28.07], [-1.99, 6.08, 28.1], [-2.0, 4.05, 28.07]], "largest_force_eV_per_A": 0.071}, "notes_on_the_results": {"warnings": ["The slab of SnF₄ carries a field, by which its levels are put 0.13 eV lower at the interface than in its middle. The values are less sure for that.", "Alone, the slab of CrN has states deep in its gap, as a face that isn't fully reconstructed does. Its bare levels, the dipole and the work may therefore be far from a real surface's, and so may the line-up where the crystals hardly bond.", "In r²SCAN's narrower gaps the two crystals' bands overlap, so charge that passes between them may make the offsets too small."]}, "run_times": ["structure search with the learned potential PET-MAD and D3 (138 atoms): 302 s on 16 vCPUs (Intel Xeon).", "r²SCAN+rVV10 potentials and edges of a bulk crystal in our DFT code, 2 runs (4 to 5 atoms): 5 s each on 16 vCPUs (AMD EPYC).", "HSE06 band edges of a bulk crystal in our DFT code, 2 runs (4 to 5 atoms): 6 to 26 s each on 16 vCPUs (AMD EPYC, Intel Xeon).", "r²SCAN+rVV10 relaxation of a slab in our DFT code, 3 runs (50 to 138 atoms): 61 to 2,536 s each on 16 vCPUs (Intel Xeon).", "r²SCAN+rVV10 single point of a slab in our DFT code, 3 runs (50 to 138 atoms): 34 to 517 s each on 16 vCPUs (Intel Xeon)."]}